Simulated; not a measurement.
{"material": "Pm-3n Nb₃Te(100) on P6₃mc GaN(11-20)", "family": "metals on semiconductors and insulators", "design": {"substrate": "GaN", "film": "Nb3Te", "fit": 1}, "method": "One abrupt interface between two stoichiometric slabs in vacuum, at 0 K, with the film strained to the substrate. Indices are on the axes of each space group's standard setting. Each crystal was relaxed beforehand in r²SCAN+rVV10 in VASP. The learned potential PET-MAD ranked its faces and endings, and with D3 chose the arrangement, and but for magnetic metals and some other magnets set the film's thinning and inner displacements and each slab's far face, which DFT holds as they are. r²SCAN+rVV10 in our DFT code (PAW, 480 eV, dipole correction) relaxed up to 6 Å on each side of the interface, and the same atoms of each slab alone, for up to three pairs of endings. The values are those of the pair with the highest work of separation less the cost of its two cuts, which is the potential's less what the bare slabs gain in DFT. Band edges are those of the unstrained bulk crystals in HSE06, plus any spin–orbit shift from r²SCAN in VASP, lined up by the atoms' potentials in each slab's middle, and followed to the interface along any field there.", "check_against_measurements": {"summary": "The barriers were compared with published measurements on 249 pairs, whatever face was measured and with a pair's two barriers related by its measured gap, and were 0.45 eV off for electrons and 0.53 for holes (root mean square), with the largest misses on wide gaps. Their differences between two substrates under one metal beat predicting none, though for electrons only narrowly without the gaps of over 5 eV, but those between two metals on one substrate didn't: they were 0.44 eV off against 0.38, though 70% of those measured at 0.2 eV or more had the right sign. The works were compared with those of 62 pairs, mostly from liquid drops on ceramics or glass and then raised by 28% (the median by which the solid metals' calculated surface energies exceed their liquids' measured surface tensions), and were 0.76 J/m² too high on average, most of all on nitrides, SiC and diamond, and their differences were worse than predicting none (1.04 against 0.54 J/m²). The dipole is unchecked. Where two metals' barriers were calculated to differ by 0.65 eV or more, the measured difference was typically a third of that, so a ranking of metals is the calculation's, and may not hold in real contacts. The 25 electron barriers that were calculated at 0.6 eV or less, with 1.5 eV or more for holes, were 0.5 eV too low on average. About a fifth of the library was added after this comparison: most of its magnets, ordered alloys and semimetals, every crystal of over 24 atoms, and those with Pr, Nd or a noble gas. Eleven electron barriers with those metals, seven of them Cr's, were then 0.77 eV off, or 0.43 without Cr on BN, which was 2.2 eV too low. Three more were stopped unfinished.", "properties": {"electron barrier": {"bar": "missed, with an error in a change of substrate of 0.63 eV, against a bar of 0.40 and 1.31 for predicting no change", "least_change_taken_as_resolved": "0.65 eV"}, "hole barrier": {"bar": "missed, with an error in a change of substrate of 0.80 eV, against a bar of 0.40 and 1.71 for predicting no change", "least_change_taken_as_resolved": "0.8 eV"}}, "failed": {"a barrier's change between two metals on one substrate": "an error of 0.44 eV, against a bar of 0.40 and 0.38 for predicting no change", "work of separation": "an error in a change of 1.04 J/m², against a bar of 0.45 and 0.54 for predicting no change"}}, "known_limit": "Against measurements of liquid metals on crystals with a gap, this method's works of separation did worse than predicting no change. They are those of ideal, clean faces, and can be many times the measured ones, above all on diamond, SiC and nitrides.", "warnings": ["Nothing tests how far the two crystals would react in time, or whether this interface could be grown. Other faces, endings or oxygen contents can give very different values."], "substrate": {"formula": "GaN", "space_group": "P6_3mc", "lattice_lengths_A": [3.182, 3.182, 5.183], "face": "(11-20)", "cells_in_the_ending": 1, "outer_planes_before_relaxing": "Ga₂N₂, Ga₂N₂ at 1.6 Å", "on_the_relaxed_bare_face": "each element's outermost atom lies at a depth of 0.0 Å for N and 0.2 Å for Ga", "hse06_gap_eV": 3.2, "r2scan_rvv10_gap_without_spin_orbit_coupling_eV": 2.32, "spin_orbit_coupling_included": true, "bare_ionisation_energy_eV": 6.62, "bare_electron_affinity_eV": 3.43}, "film": {"formula": "Nb3Te", "space_group": "Pm-3n", "lattice_lengths_A": [5.254, 5.254, 5.254], "face": "(100)", "cells_in_the_ending": 1, "outer_planes_before_relaxing": "Nb, Nb₂Te at 1.3 Å, Nb at 2.6 Å", "on_the_relaxed_bare_face": "each element's outermost atom lies at a depth of 0.0 Å for Nb and 0.8 Å for Te", "note": "The lattice lengths are the unstrained crystal's, and the bare levels the strained film's.", "bare_work_function_eV": 3.73}, "fit": "1 cell of Nb₃Te(100) on 1 of GaN(11-20), with [001] along [0001], in 28.6 Å² and 68 atoms; the film is strained by +4.9% and −1.4% in the plane and −0.6% along its normal", "values": {"electron_barrier_eV": 1.15, "hole_barrier_eV": 2.05, "work_of_separation_J_per_m2": 2.95, "shortest_distance_across_A": 1.96, "interface_dipole_eV": -0.85}, "standard_errors": {}, "definitions": {"electron_barrier_eV": "The substrate's conduction edge less the Fermi level.", "hole_barrier_eV": "The Fermi level less the substrate's valence edge.", "work_of_separation_J_per_m2": "The energy to part the interface into two relaxed slabs, with the film still strained.", "shortest_distance_across_A": "The shortest distance between an atom of the substrate and one of the film.", "interface_dipole_eV": "How far joining raises the film's levels against the substrate's, from where a common vacuum level puts them."}, "search": ["the learned potential PET-MAD, with D3's dispersion, relaxed 32 placings of 2 pairs of endings, and has a work of separation of 3.00 J/m² for this one", "GaN ends, before relaxing and in one cell of its face, in Ga₂N₂, Ga₂N₂ at 1.6 Å", "Nb₃Te ends, before relaxing and in one cell of its face, in Nb, Nb₂Te at 1.3 Å, Nb at 2.6 Å"], "other_endings": ["in the same DFT with Nb₃Te ending in Nb₂Te, Nb at 1.3 Å, Nb₂Te at 2.6 Å, which ranks 1.03 J/m² behind: electron barrier 0.81 eV, hole barrier 2.39 eV, dipole −0.38 eV and work of separation 2.05 J/m², with a bare work function of 3.85 eV for Nb₃Te and Nb–N nearest across (its joined cell's furthest atom, of Nb, moved 0.36 Å)"], "bonding": "shortest distance across 1.96 Å (Nb–N, the film's atom first); contacts within 1.17 times their covalent radii and 0.7 Å of both atoms' shortest: Nb–N 7.0 per nm² at 1.96–2.03 Å, Nb–Ga 3.5 per nm² at 2.80 Å", "structure": {"cell_A": [[5.183, 0.0, 0.0], [0.0, 5.512, 0.0], [0.0, 0.0, 44.8]], "symbols": "Ga Ga N N Ga Ga N N Ga Ga N N Ga Ga N N Ga Ga N N Ga Ga N N Ga Ga N N Ga Ga N N Ga Ga N N Ga Ga N N Ga Ga N N Ga Ga N N Nb Nb Te Nb Nb Nb Te Nb Nb Nb Te Nb Nb Nb Te Nb Nb Nb Te Nb", "substrate_atoms": 48, "positions_from_the_learned_potential_A": [[5.06, 0.73, 7.12], [2.46, 4.78, 7.12], [3.25, 0.93, 6.89], [0.66, 4.57, 6.89], [5.18, 3.65, 8.44], [2.59, 1.86, 8.44], [3.23, 3.68, 8.48], [0.64, 1.84, 8.48], [5.18, 0.91, 10.1], [2.59, 4.6, 10.1], [3.22, 0.93, 10.07], [0.63, 4.58, 10.07], [5.18, 3.67, 11.66], [2.59, 1.84, 11.66], [3.23, 3.67, 11.66], [0.64, 1.84, 11.66], [5.18, 0.92, 13.26], [2.59, 4.59, 13.26], [3.23, 0.92, 13.26], [0.64, 4.59, 13.26], [5.18, 3.67, 14.85], [2.59, 1.84, 14.85], [3.23, 3.67, 14.85], [0.64, 1.84, 14.85], [5.18, 0.92, 16.44], [2.59, 4.59, 16.44], [3.23, 0.92, 16.44], [0.64, 4.59, 16.44], [5.18, 3.67, 18.03], [2.59, 1.84, 18.03], [3.23, 3.67, 18.03], [0.64, 1.84, 18.03], [5.18, 0.91, 19.6], [2.59, 4.6, 19.61], [3.23, 0.91, 19.61], [0.64, 4.59, 19.64], [5.18, 3.67, 21.23], [2.59, 1.85, 21.17], [3.23, 3.68, 21.2], [0.64, 1.83, 21.19], [5.18, 0.89, 22.75], [2.59, 4.6, 22.77], [3.23, 0.92, 22.74], [0.64, 4.58, 22.84], [0.11, 3.81, 24.58], [2.7, 1.8, 24.37], [3.24, 3.7, 24.37], [0.61, 1.87, 24.3], [0.61, 4.12, 37.53], [0.61, 1.27, 37.53], [3.2, 2.68, 37.91], [3.2, 5.44, 36.57], [1.9, 2.69, 35.18], [4.5, 2.69, 35.18], [0.61, 5.44, 35.06], [3.2, 5.45, 33.87], [0.61, 4.07, 32.55], [0.61, 1.31, 32.55], [3.2, 2.69, 32.55], [3.2, 5.43, 31.25], [1.89, 2.72, 30.01], [4.5, 2.72, 30.01], [0.61, 5.49, 29.88], [3.2, 5.31, 28.59], [0.61, 3.96, 27.4], [0.59, 1.27, 26.14], [3.19, 2.46, 27.47], [3.06, 5.01, 25.93]], "relaxed_positions_A": [[5.06, 0.73, 7.12], [2.46, 4.78, 7.12], [3.25, 0.93, 6.89], [0.66, 4.57, 6.89], [5.18, 3.65, 8.44], [2.59, 1.86, 8.44], [3.23, 3.68, 8.48], [0.64, 1.84, 8.48], [5.18, 0.91, 10.1], [2.59, 4.6, 10.1], [3.22, 0.93, 10.07], [0.63, 4.58, 10.07], [5.18, 3.67, 11.66], [2.59, 1.84, 11.66], [3.23, 3.67, 11.66], [0.64, 1.84, 11.66], [5.18, 0.92, 13.26], [2.59, 4.59, 13.26], [3.23, 0.92, 13.26], [0.64, 4.59, 13.26], [5.18, 3.67, 14.85], [2.59, 1.84, 14.85], [3.23, 3.67, 14.85], [0.64, 1.84, 14.85], [5.18, 0.92, 16.44], [2.59, 4.59, 16.44], [3.23, 0.92, 16.44], [0.64, 4.59, 16.44], [5.18, 3.67, 18.03], [2.59, 1.84, 18.03], [3.23, 3.67, 18.03], [0.64, 1.84, 18.03], [5.18, 0.91, 19.61], [2.59, 4.6, 19.61], [3.23, 0.92, 19.6], [0.64, 4.59, 19.63], [5.18, 3.67, 21.24], [2.59, 1.85, 21.18], [3.23, 3.67, 21.2], [0.64, 1.83, 21.2], [5.19, 0.9, 22.77], [2.59, 4.59, 22.77], [3.25, 0.91, 22.73], [0.65, 4.58, 22.84], [0.13, 3.79, 24.58], [2.72, 1.79, 24.4], [3.25, 3.69, 24.37], [0.64, 1.85, 24.33], [0.59, 4.18, 37.49], [0.58, 1.34, 37.48], [3.18, 2.75, 37.86], [3.18, 5.51, 36.53], [1.87, 2.76, 35.14], [4.48, 2.75, 35.14], [0.59, 5.51, 35.02], [3.18, 5.51, 33.83], [0.58, 4.14, 32.51], [0.58, 1.38, 32.51], [3.18, 2.76, 32.51], [3.17, 5.5, 31.22], [1.85, 2.76, 29.98], [4.5, 2.76, 29.97], [0.58, 5.55, 29.86], [3.17, 5.33, 28.54], [0.54, 4.1, 27.34], [0.55, 1.38, 26.23], [3.14, 2.51, 27.43], [3.09, 5.03, 25.89]], "largest_force_eV_per_A": 0.04}, "run_times": ["structure search with the learned potential PET-MAD and D3 (68 atoms): 271 s on 16 vCPUs (AMD EPYC).", "r²SCAN+rVV10 potentials and edges of a bulk crystal in our DFT code (4 atoms): 6 s on 16 vCPUs (Intel Xeon).", "HSE06 band edges of a bulk crystal in our DFT code (4 atoms): 9 s on 16 vCPUs (Intel Xeon).", "r²SCAN+rVV10 relaxation of a slab in our DFT code, 5 runs (20 to 68 atoms): 36 to 198 s each on 16 vCPUs (AMD EPYC, Intel Xeon).", "r²SCAN+rVV10 single point of a slab in our DFT code, 5 runs (20 to 68 atoms): 17 to 143 s each on 16 vCPUs (AMD EPYC, Intel Xeon)."]}